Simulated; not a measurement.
{"title": "Ordered monolayers of R–COOH (R = pentafluorophenyl) on bare Rh(111)", "method": "Plane-wave PAW DFT in VASP 6.6.1, at 0 K with no vibrations. rev-vdW-DF2 relaxed the structures, and r²SCAN+rVV10, optB88-vdW and BEEF-vdW are single points on those. The three vdW-DFs use VASP's recommended PAW datasets at 500 eV, and r²SCAN+rVV10 harder ones at 600 eV. The single points have real-space projectors, a dipole correction and on a metal a finer mesh of k-points than the relaxations. Smearing is Gaussian, of 0.15 eV on a metal and otherwise 0.03, and energies are extrapolated to none. At each density, rigid molecules with extended chains were packed from random starts, the learned potential PET-MAD-S with D3 relaxed and varied the best of those, and DFT relaxed the lowest few. The free molecule is the lowest of up to four conformers, with its chain extended. Further searches started with a ring lying flat on the face, and at each density also with an upright molecule beside it. That one had to stay bound to the face.", "known_errors": "This kind of calculation missed our marks against measured monolayers, each of which was compared at its measured density, or else at the one with the lowest energy per molecule. For 33 layers the change of work function was off by 0.5 to 0.6 eV (69 to 87%, by the functional), mostly too negative, which is about as poor as guessing one value. Only 8 of those were measured from a clean face, and there rev-vdW-DF2 was off by 0.4 eV (56%). The tilts of 22 were off by 23° (109%), mostly too large. The thicknesses of 13 were off by 18%, and the densities of 18 by 19%, both mostly too small. The energies are unchecked. A second, harder search of 55 random layers found a packing over 0.1 eV lower for 3 of them, by up to 0.3 eV (16%). It moved their changes of work function, which depend strongly on the packing, by about 0.14 eV (12%) on average, and by up to 1.6 eV. Finer k-points moved 16 layers' energies by at most 0.02 eV (0.3% on average). The layer is a perfect crystal with at most three molecules in its cell, on a flat face. So small a cell can space the heads unevenly, which overstates a layer's crowding. A real layer has disordered chains, domains and pinholes, and may rebuild the face, as thiolates do on Cu, Ag and Au by binding adatoms. The search started from the stated form of the head, with acidic protons free to move, so another form may be lower. No barrier to forming the layer, or to its falling apart, was calculated. The energies leave out the entropy that a gas loses on binding, and any solvent, so they don't by themselves say which density forms. ", "face": {"name": "bare Rh(111)", "made": "The slab was cut from the bulk crystal, with 4 atomic layers. The lowest 2 are held at the bulk's places. It keeps the lattice constants of r²SCAN+rVV10, and was relaxed again in each layer's own cell.", "caveat": "In r²SCAN+rVV10 this slab is slightly lower with weak magnetic moments, which are probably an artefact of the functional."}, "molecule": {"formula": "C₇HF₅O₂", "smiles": "OC(=O)c1c(F)c(F)c(F)c(F)c1F", "R": "pentafluorophenyl"}, "equation": "R–COOH → RCOO* + ½ H₂", "notation": "* marks what is on the face, and a negative energy is downhill from the clean face and the gas. A tilt is from the face's normal, and the thickness runs from the clean face's highest atom to each molecule's highest, both other than H, and is averaged over the cell's molecules. The change of work function is that of the vacuum level over the face, against that under the slab.", "layers": [{"molecules_per_nm²": 4.02, "area_per_molecule_Å²": 24.9, "molecules_in_the_cell": 2, "k_points": "5×8", "energy_of_the_equation_per_molecule_eV": {"rev-vdW-DF2": -1.41, "r²SCAN+rVV10": -1.7, "optB88-vdW": -1.71, "BEEF-vdW": -1.17}, "energy_per_area_in_rev-vdW-DF2_eV_per_nm²": -5.7, "change_of_work_function_eV": {"rev-vdW-DF2": 0.09, "r²SCAN+rVV10": 0.13, "optB88-vdW": 0.17, "BEEF-vdW": 0.32}, "work_function_of_the_clean_slab_eV": {"rev-vdW-DF2": 5.45, "r²SCAN+rVV10": 5.25, "optB88-vdW": 5.45, "BEEF-vdW": 5.36}, "tilt_of_each_tail_degrees": [5, 4], "thickness_Å": 8.3, "each_molecule's_bonds_to_the_face_Å": ["O–Rh 2.08, O–Rh 2.08", "O–Rh 2.08, O–Rh 2.08"], "packings_relaxed_with_the_potential": 80, "DFT's_other_packings_above_it_eV_per_molecule": [0.04, 0.04]}, {"molecules_per_nm²": 3.22, "area_per_molecule_Å²": 31.1, "molecules_in_the_cell": 2, "k_points": "5×6", "energy_of_the_equation_per_molecule_eV": {"rev-vdW-DF2": -1.36, "r²SCAN+rVV10": -1.79, "optB88-vdW": -1.46, "BEEF-vdW": -0.45}, "energy_per_area_in_rev-vdW-DF2_eV_per_nm²": -4.4, "change_of_work_function_eV": {"rev-vdW-DF2": 1.02, "r²SCAN+rVV10": 1.14, "optB88-vdW": 1.1, "BEEF-vdW": 1.27}, "work_function_of_the_clean_slab_eV": {"rev-vdW-DF2": 5.46, "r²SCAN+rVV10": 5.25, "optB88-vdW": 5.47, "BEEF-vdW": 5.37}, "tilt_of_each_tail_degrees": [91, 9], "thickness_Å": 6.1, "each_molecule's_bonds_to_the_face_Å": ["O–Rh 2.06, C–Rh 2.07, C–Rh 2.09, C–Rh 2.12, C–Rh 2.12, C–Rh 2.14, C–Rh 2.19", "O–Rh 2.02, O–Rh 2.09"], "packings_relaxed_with_the_potential": 78, "DFT's_other_packings_above_it_eV_per_molecule": [0.06, 0.07, 0.11], "doubts": ["Some of these results are doubtful; see the notes after them."], "notes_on_the_results": {"doubts": ["A ring has leant over, and binds the metal through its own carbons, so its values are unlike an upright layer's, which in BEEF-vdW is often the lower."]}}, {"molecules_per_nm²": 2.68, "area_per_molecule_Å²": 37.3, "molecules_in_the_cell": 2, "k_points": "5×5", "energy_of_the_equation_per_molecule_eV": {"rev-vdW-DF2": -1.65, "r²SCAN+rVV10": -2.09, "optB88-vdW": -1.7, "BEEF-vdW": -0.75}, "energy_per_area_in_rev-vdW-DF2_eV_per_nm²": -4.4, "change_of_work_function_eV": {"rev-vdW-DF2": 0.47, "r²SCAN+rVV10": 0.54, "optB88-vdW": 0.54, "BEEF-vdW": 0.71}, "work_function_of_the_clean_slab_eV": {"rev-vdW-DF2": 5.45, "r²SCAN+rVV10": 5.24, "optB88-vdW": 5.45, "BEEF-vdW": 5.35}, "tilt_of_each_tail_degrees": [89, 3], "thickness_Å": 5.7, "each_molecule's_bonds_to_the_face_Å": ["O–Rh 2.09, C–Rh 2.09, O–Rh 2.09, C–Rh 2.11, C–Rh 2.11, C–Rh 2.12, C–Rh 2.14, C–Rh 2.17", "O–Rh 2.06, O–Rh 2.07"], "packings_relaxed_with_the_potential": 68, "doubts": ["Some of these results are doubtful; see the notes after them."], "notes_on_the_results": {"doubts": ["A ring has leant over, and binds the metal through its own carbons, so its values are unlike an upright layer's, which in BEEF-vdW is often the lower."]}}], "between_the_densities": {"molecules_per_nm²_with_the_lowest_energy_per_molecule": {"rev-vdW-DF2": 2.68, "r²SCAN+rVV10": 2.68, "optB88-vdW": 4.02, "BEEF-vdW": 4.02}, "one_density_is_within_0.05_eV_of_the_lowest_in_every_method": false, "energy_of_each_added_molecule_eV": {"from 2.68 to 3.22 per nm²": {"rev-vdW-DF2": 0.1, "r²SCAN+rVV10": -0.3, "optB88-vdW": -0.3, "BEEF-vdW": 1.0}, "from 3.22 to 4.02 per nm²": {"rev-vdW-DF2": -1.6, "r²SCAN+rVV10": -1.3, "optB88-vdW": -2.7, "BEEF-vdW": -4.0}}, "note": "An added molecule's energy is a small difference between two layers, which magnifies their errors several times."}, "structure_of_one_layer": {"molecules_per_nm²": 4.02, "cell_Å": [[-8.036, 4.639, 0.0], [-2.679, -4.639, 0.0], [0.0, 0.0, 30.0]], "atoms_Å": ["Rh -8.04 1.55 1.00 held", "Rh -6.70 0.77 3.19 held", "Rh -5.34 -0.01 5.36", "Rh -4.01 -0.78 7.59", "Rh -2.68 -3.09 1.00 held", "Rh -9.37 0.77 3.19 held", "Rh -8.03 -0.00 5.39", "Rh -6.70 -0.77 7.49", "Rh -6.70 3.87 1.00 held", "Rh -5.36 3.09 3.19 held", "Rh -4.01 2.31 5.36", "Rh -2.67 1.55 7.58", "Rh -1.34 -0.77 1.00 held", "Rh -8.04 3.09 3.19 held", "Rh -6.69 2.31 5.37", "Rh -5.34 1.54 7.49", "Rh -4.02 -0.77 1.00 held", "Rh -2.68 -1.55 3.19 held", "Rh -1.33 -2.33 5.36", "Rh -8.03 1.55 7.58", "Rh -6.70 -0.77 1.00 held", "Rh -5.36 -1.55 3.19 held", "Rh -4.01 -2.33 5.37", "Rh -2.66 -3.10 7.49", "Rh -2.68 1.55 1.00 held", "Rh -1.34 0.77 3.19 held", "Rh 0.01 -0.01 5.36", "Rh -6.69 3.86 7.58", "Rh -5.36 1.55 1.00 held", "Rh -4.02 0.77 3.19 held", "Rh -2.68 -0.00 5.39", "Rh -1.34 -0.77 7.49", "O -4.05 -0.99 9.66", "C -4.65 -1.97 10.22", "O -5.29 -2.91 9.65", "C -4.58 -2.01 11.71", "C -4.63 -0.84 12.48", "F -4.82 0.36 11.91", "C -4.52 -0.88 13.87", "F -4.60 0.27 14.59", "C -4.36 -2.10 14.52", "F -4.23 -2.14 15.86", "C -4.32 -3.27 13.78", "F -4.15 -4.46 14.41", "C -4.44 -3.23 12.40", "F -4.35 -4.40 11.73", "O -7.91 1.71 9.65", "C -7.33 2.69 10.22", "O -6.80 3.70 9.65", "C -7.26 2.65 11.71", "C -6.14 3.12 12.41", "F -5.07 3.62 11.75", "C -6.06 3.06 13.79", "F -4.96 3.50 14.43", "C -7.12 2.52 14.53", "F -7.06 2.46 15.86", "C -8.25 2.04 13.86", "F -9.28 1.54 14.56", "C -8.31 2.11 12.47", "F -9.44 1.67 11.88"]}, "run_times": ["rev-vdW-DF2 relaxation of a molecule in VASP, with the learned potential PET-MAD-S choosing the steps, 2 runs (15 atoms): 304 to 451 s each on 32 vCPUs (AMD EPYC).", "single points of a molecule in VASP, in rev-vdW-DF2, optB88-vdW, BEEF-vdW (15 atoms): 378 s on 32 vCPUs (AMD EPYC).", "single points of a molecule in VASP, in r²SCAN+rVV10 (15 atoms): 400 s on 32 vCPUs (AMD EPYC).", "rev-vdW-DF2 relaxation of a molecule in VASP, with the learned potential PET-MAD-S choosing the steps (2 atoms): 160 s on 8 vCPUs (AMD EPYC).", "single points of a molecule in VASP, in rev-vdW-DF2, optB88-vdW, BEEF-vdW (2 atoms): 206 s on 8 vCPUs (AMD EPYC).", "single points of a molecule in VASP, in r²SCAN+rVV10 (2 atoms): 183 s on 8 vCPUs (AMD EPYC).", "search over packings with the learned potential PET-MAD-S and D3, 5 runs (60 to 76 atoms): 155 to 814 s each on 32 vCPUs (AMD EPYC, Intel Xeon).", "rev-vdW-DF2 relaxation in VASP, with the learned potential PET-MAD-S choosing the steps, 8 runs (60 to 76 atoms): 1,443 to 3,816 s each on 32 vCPUs (AMD EPYC, Intel Xeon).", "rev-vdW-DF2 relaxation in VASP, with the learned potential PET-MAD-S choosing the steps, 15 runs (24 to 48 atoms): 1,290 to 4,911 s each on 16 vCPUs (AMD EPYC, Intel Xeon).", "single points in VASP, in rev-vdW-DF2, optB88-vdW, BEEF-vdW, 7 runs (60 to 76 atoms): 3,106 to 6,299 s each on 32 vCPUs (AMD EPYC, Intel Xeon).", "single points in VASP, in rev-vdW-DF2, optB88-vdW, BEEF-vdW, 7 runs (32 to 48 atoms): 3,352 to 9,471 s each on 16 vCPUs (AMD EPYC, Intel Xeon).", "single points in VASP, in r²SCAN+rVV10, 6 runs (32 to 76 atoms): 6,445 to 9,899 s each on 32 vCPUs (AMD EPYC, Intel Xeon).", "single points in VASP, in rev-vdW-DF2, with spin, 3 runs (60 to 76 atoms): 1,535 to 2,792 s each on 32 vCPUs (AMD EPYC, Intel Xeon).", "search over packings with the learned potential PET-MAD-S and D3, 2 runs (38 atoms): 167 to 209 s each on 16 vCPUs (AMD EPYC)."]}